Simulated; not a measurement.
{"formula": "FePd4Au3", "space_group": "P4/mmm", "property": "plasma frequency and Fermi velocity", "method": {"name": "r²SCAN", "program": "The DFT code and BoltzTraP2 26.3.1", "known_error": "In our tests on 28 metals, its plasma frequencies missed the measured ones by 13% in the median and were mostly too high, most of all in the magnets Fe and FeSn, at 1.7 and 2.6 times the measured."}, "notes": ["BoltzTraP2 interpolated the bands from 400 irreducible k-points. The sums over the Fermi surface are at 300 K, without spin–orbit coupling. The plasma frequency is Drude's, unscreened. All electrons are taken to have one mean free path λ, which isn't calculated. Correlations that make electrons heavier are left out.", "These are the figures of the magnetic order that is given, and can change much with that order.", "The remaining notes are on the crystal's structure and ground state.", "r²SCAN can give a metal moments that are too large, or that the real one lacks, and can choose the wrong order."], "structure": {"cell": {"a": 4.047, "c": 7.631}, "sites": [["Fe", "1a", 0, 0, 0], ["Pd", "4i", 0, 0.5, 0.2377], ["Au", "1b", 0, 0, 0.5], ["Au", "1c", 0.5, 0.5, 0], ["Au", "1d", 0.5, 0.5, 0.5]], "relaxed_in": "r²SCAN", "starting_structure": "a guess, made by putting other elements into another crystal's structure, and relaxing or resizing it with learned potentials"}, "values": {"plasma_frequency_eV": 5.1, "rms_fermi_velocity_1e5_m_per_s": 7.11, "resistivity_times_mean_free_path_1e-16_ohm_m2": 15.6, "lowest_plasma_frequency_eV": 4.92, "highest_plasma_frequency_eV": 5.19, "resistivity_times_mean_free_path_along_best_axis_1e-16_ohm_m2": 14.4, "resistivity_times_mean_free_path_along_worst_axis_1e-16_ohm_m2": 18.9, "spin_polarisation_of_current_percent": 57}, "ground_state": {"method": "r²SCAN", "program": "dft", "energy_above_hull_meV_per_atom": 0, "magnetic_order": "ferromagnetic"}, "notes_on_the_results": {"notes": ["The plasma frequency is 5.19 eV in the ab plane and 4.92 along c, with a root mean square of 5.10.", "The resistivity times λ is 14.4 × 10⁻¹⁶ Ω m² in the ab plane and 18.9 along c, with a harmonic mean of 15.6.", "The mean plasma frequency is 4.52 eV for the majority spin and 2.36 eV for the minority spin, which add in squares. In these sums the two spins have 0.13 and 0.18 states per eV and atom, with root-mean-square velocities of 9.69 and 4.33 × 10⁵ m/s. With one relaxation time, the current's spin polarisation is 57%, in favour of the majority spin."]}, "run_times": {"this_property": ["r²SCAN single point with band energies, 5 runs (8 atoms, 720 k-points, spin-polarised): from 14 s (bands at 72 k-points) to 32 s (bands at 320 k-points) on 16 vCPUs (AMD EPYC), summing to 2.0 min.", "BoltzTraP2, band interpolation and Boltzmann transport, 3 runs (8 atoms, 15 bands): from 33 s (72 irreducible k-points) to 34 s (400 irreducible k-points) on 4 vCPUs (AMD EPYC), summing to 1.7 min.", "Together these used 38 vCPU-minutes."]}}